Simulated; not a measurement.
{"series": "Wet etching by OH⁻, with 3 further water molecules: Si(CH₃)₂ in a ring of O and SiH₂", "what_changes": "the ring's size", "about": "These values are gathered from the members' own records, and the series may have further members that aren't given here. A pair of members is compared in the methods that have both. The methods disagree on it if two put it in opposite orders, each by more than any stated margin, and it's otherwise too close to tell if one is within that margin. Signs are counted likewise. A percentage is null where the mean size is within the margin. Agreement between methods doesn't show that they're right.", "quantities": [{"quantity": "the free-energy barrier at 25 °C, in kJ/mol, as the largest rise from the separate reactants, their complex or an intermediate", "methods_and_checks": ["Each cluster is a free molecule, whose name gives the bond that breaks after a dash, or as atoms 1 and 2 of its SMILES, and one step's rate isn't a film's etch rate. The functionals' values are def2-TZVPD single points by PySCF 2.15.1, in SMD water unless another continuum is named, on B3LYP-D4's structures, which a learned potential proposed, and with B3LYP-D4's vibrations. Any CCSD(T) is Psi4 1.11's DLPNO, with MP2's correction to the basis limit and ωB97M-V's solvation. The separate reactants are the cluster alone, and the etchant with its waters, each at 1 mol/L but for water, which is pure. Every method's barrier is along the path whose top is the lowest found by ωB97M-V, though it may start from a minimum beside that path, and every method's highest free energy is on that same path, which needn't be the lowest by the other methods. These calculations missed their check against measurements. ωB97M-V's barriers are 13 kJ/mol (17%) off on average for molecules in water, and order 49 of 53 clearly different pairs rightly, but its differences are about as far off as the measured ones are large. Against films' etch rates it's 27 kJ/mol (30%) off for Si, Ge and their compounds, and 44 (54%) too low for metals' oxides. It orders only 24 of 35 clear pairs of films rightly, and wrongly makes nitride faster than silica in dilute HF, and Ge slower than Si in H₂O₂.", "Water's own path also runs in such a bath, so a barrier above water's doesn't mean that this etchant slows the step."], "members": [{"member": "Si(CH₃)₂–O in the ring Si(CH₃)₂O(SiH₂O)", "note": "Direct.", "ωB97M-V": 36.9, "PBE0-D3(BJ)": 40.1, "r²SCAN-D4": 35.6, "LC-ωPBE-D3(BJ)": 42.1, "CCSD(T)": 39.8, "ωB97M-V in C-PCM": 39.4}, {"member": "Si(CH₃)₂–O in the ring Si(CH₃)₂O(SiH₂O)₂", "note": "Associative.", "ωB97M-V": 58.6, "PBE0-D3(BJ)": 64.7, "r²SCAN-D4": 56.4, "LC-ωPBE-D3(BJ)": 66.0, "ωB97M-V in C-PCM": 59.2}, {"member": "Si(CH₃)₂–O in the ring Si(CH₃)₂O(SiH₂O)₃", "note": "Associative.", "ωB97M-V": 67.1, "PBE0-D3(BJ)": 73.7, "r²SCAN-D4": 65.5, "LC-ωPBE-D3(BJ)": 74.3, "ωB97M-V in C-PCM": 65.4}], "agreement": {"margin": 4.0, "all methods": {"on_each_member's_sign": {"agree": 3, "disagree": 0}, "on_each_pair's_order": {"agree": 3, "disagree": 0}}, "PBE0-D3(BJ) against ωB97M-V": {"on_each_member's_sign": {"agree": 3, "disagree": 0}, "on_each_pair's_order": {"agree": 3, "disagree": 0}, "mean_difference": 5.3, "mean_absolute_difference_as_percent_of_the_mean_size": 9.8, "mean_absolute_difference_in_changes_between_members_as_percent_of_their_mean_size": 11.3}, "r²SCAN-D4 against ωB97M-V": {"on_each_member's_sign": {"agree": 3, "disagree": 0}, "on_each_pair's_order": {"agree": 3, "disagree": 0}, "mean_difference": -1.7, "mean_absolute_difference_as_percent_of_the_mean_size": 3.1, "mean_absolute_difference_in_changes_between_members_as_percent_of_their_mean_size": 3.0}, "LC-ωPBE-D3(BJ) against ωB97M-V": {"on_each_member's_sign": {"agree": 3, "disagree": 0}, "on_each_pair's_order": {"agree": 3, "disagree": 0}, "mean_difference": 6.6, "mean_absolute_difference_as_percent_of_the_mean_size": 12.2, "mean_absolute_difference_in_changes_between_members_as_percent_of_their_mean_size": 7.3}, "ωB97M-V in C-PCM against ωB97M-V": {"on_each_member's_sign": {"agree": 3, "disagree": 0}, "on_each_pair's_order": {"agree": 3, "disagree": 0}, "mean_difference": 0.467, "mean_absolute_difference_as_percent_of_the_mean_size": 3.0, "mean_absolute_difference_in_changes_between_members_as_percent_of_their_mean_size": 13.9}}}, {"quantity": "the path's highest free energy above the separate reactants at 25 °C, in kJ/mol", "methods_and_checks": ["Each cluster is a free molecule, whose name gives the bond that breaks after a dash, or as atoms 1 and 2 of its SMILES, and one step's rate isn't a film's etch rate. The functionals' values are def2-TZVPD single points by PySCF 2.15.1, in SMD water unless another continuum is named, on B3LYP-D4's structures, which a learned potential proposed, and with B3LYP-D4's vibrations. Any CCSD(T) is Psi4 1.11's DLPNO, with MP2's correction to the basis limit and ωB97M-V's solvation. The separate reactants are the cluster alone, and the etchant with its waters, each at 1 mol/L but for water, which is pure. Every method's barrier is along the path whose top is the lowest found by ωB97M-V, though it may start from a minimum beside that path, and every method's highest free energy is on that same path, which needn't be the lowest by the other methods. These calculations missed their check against measurements. ωB97M-V's barriers are 13 kJ/mol (17%) off on average for molecules in water, and order 49 of 53 clearly different pairs rightly, but its differences are about as far off as the measured ones are large. Against films' etch rates it's 27 kJ/mol (30%) off for Si, Ge and their compounds, and 44 (54%) too low for metals' oxides. It orders only 24 of 35 clear pairs of films rightly, and wrongly makes nitride faster than silica in dilute HF, and Ge slower than Si in H₂O₂.", "Water's own path also runs in such a bath, so a barrier above water's doesn't mean that this etchant slows the step."], "members": [{"member": "Si(CH₃)₂–O in the ring Si(CH₃)₂O(SiH₂O)", "ωB97M-V": 36.9, "PBE0-D3(BJ)": 40.1, "r²SCAN-D4": 35.6, "LC-ωPBE-D3(BJ)": 42.1, "CCSD(T)": 39.8, "ωB97M-V in C-PCM": 39.4}, {"member": "Si(CH₃)₂–O in the ring Si(CH₃)₂O(SiH₂O)₂", "ωB97M-V": 58.6, "PBE0-D3(BJ)": 64.7, "r²SCAN-D4": 56.4, "LC-ωPBE-D3(BJ)": 66.0, "ωB97M-V in C-PCM": 59.2}, {"member": "Si(CH₃)₂–O in the ring Si(CH₃)₂O(SiH₂O)₃", "ωB97M-V": 67.1, "PBE0-D3(BJ)": 73.7, "r²SCAN-D4": 65.5, "LC-ωPBE-D3(BJ)": 74.3, "ωB97M-V in C-PCM": 65.4}], "agreement": {"margin": 4.0, "all methods": {"on_each_member's_sign": {"agree": 3, "disagree": 0}, "on_each_pair's_order": {"agree": 3, "disagree": 0}}, "PBE0-D3(BJ) against ωB97M-V": {"on_each_member's_sign": {"agree": 3, "disagree": 0}, "on_each_pair's_order": {"agree": 3, "disagree": 0}, "mean_difference": 5.3, "mean_absolute_difference_as_percent_of_the_mean_size": 9.8, "mean_absolute_difference_in_changes_between_members_as_percent_of_their_mean_size": 11.3}, "r²SCAN-D4 against ωB97M-V": {"on_each_member's_sign": {"agree": 3, "disagree": 0}, "on_each_pair's_order": {"agree": 3, "disagree": 0}, "mean_difference": -1.7, "mean_absolute_difference_as_percent_of_the_mean_size": 3.1, "mean_absolute_difference_in_changes_between_members_as_percent_of_their_mean_size": 3.0}, "LC-ωPBE-D3(BJ) against ωB97M-V": {"on_each_member's_sign": {"agree": 3, "disagree": 0}, "on_each_pair's_order": {"agree": 3, "disagree": 0}, "mean_difference": 6.6, "mean_absolute_difference_as_percent_of_the_mean_size": 12.2, "mean_absolute_difference_in_changes_between_members_as_percent_of_their_mean_size": 7.3}, "ωB97M-V in C-PCM against ωB97M-V": {"on_each_member's_sign": {"agree": 3, "disagree": 0}, "on_each_pair's_order": {"agree": 3, "disagree": 0}, "mean_difference": 0.467, "mean_absolute_difference_as_percent_of_the_mean_size": 3.0, "mean_absolute_difference_in_changes_between_members_as_percent_of_their_mean_size": 13.9}}}]}